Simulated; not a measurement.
{"property": "how strain changes a point defect's energies", "host": "wurtzite AlN", "formula": "AlN", "defect": "Sb on a site of N", "symbol": "Sb_N", "method": "Plane-wave PAW DFT, in a supercell of 300 sites with one k-point at Γ, Gaussian smearing of 0.01 eV and no symmetry, at 0 K and without vibrations, dispersion or spin–orbit coupling. Each charge starts from its own lowest site, structure and spin, which a search of many sites, rebonded shapes and random moves had found in r²SCAN and HSE06, without strain. HSE06 relaxed the atoms to 0.005 eV/Å without strain, and to 0.01 at each strain of the series. DD-r²SCAN and r²SCAN each moved the atoms again, without strain. Each method has its own lattice and elastic constants, and its cutoff's middle is 510 eV in HSE06, 570 eV in DD-r²SCAN and 570 eV in r²SCAN. DD-r²SCAN is a dielectric-dependent global hybrid on r²SCAN, whose 23.6% of exact exchange is the inverse of r²SCAN's optical permittivity. G₀W₀ gives only the slope of the host's gap, on r²SCAN's orbitals and lattice and among 6×6×2 k-points, and warned that its gap or screening isn't converged. Each relaxed cell was searched for lower electronic states, with an open shell's net spin held. A strained one starts from the unstrained structure and magnetic order, so another form may come lower under strain. Dipoles come from the stress less the perfect supercell's, averaged over the defect's own symmetry. Charged formation energies have Kumagai and Oba's correction, with r²SCAN's static permittivity and its slope in the strain. Their dipoles take the band edge's own slope, in place of the program's estimated offset.", "known_error": "Against measurements, and as a share of their mean size, HSE06 missed the volumes of 12 dopants in Si, Ge, GaAs and diamond by 20% on average, the pressure shifts of 16 levels in Si, Ge, GaAs and InP by 19%, and the traceless dipoles of 6 defects in Si and diamond by 26%, with every clear sign right. Most of those levels' shifts are largely the band's own. No other host was checked, and so no oxide or nitride.", "definitions": "Strain and stress are positive in tension. The conventional cell's a lies along x and its b in the plane of x and y, and tensors are listed as xx, yy, zz, yz, xz and xy. The elastic dipole is minus the formation energy's slope in the strain, with the atoms' chemical potentials fixed. The relaxation volume is that energy's slope in the pressure, where 1 Å³ is 6.24 meV/GPa. It's the crystal's change of volume at a fixed number of sites. An atom's listed neighbours are only its nearest, and may leave out bonds that are over about a tenth longer. A charged defect's values depend on where its electrons go, and have the Fermi level tied to the valence band's top unless they name the conduction band. Where a strain splits either edge, dipoles and slopes take its mean, while the series takes the highest valence state and the lowest conduction one. Under biaxial strain the crystal is a film on the named plane with a free face, and under uniaxial stress a bar along the named direction with free sides, both by linear elasticity. Slopes are for the printed orientation under each equivalent plane or direction. The series takes at each sign the one that lowers the energy most, as if the defect could turn. Each charge is oriented and turned by itself, so the difference of two charges' printed slopes needn't be a level's. The values hold only for the printed form and its copies under the host's symmetry. Any form on an unlike site or along an unlike bond (basal instead of along c, or the reverse) wasn't strained, though it can lie close in energy and have slopes of the other sign.", "notes": ["By the search it can also take the charge -1, +3 and +6, at which it wasn't strained.", "At a biaxial strain of -2% in HSE06, the charge +2 may have changed its form, as its energy is 58 meV lower than the stresses account for."], "host_crystal": {"space_group": "P6_3mc", "a_b_c_Å": {"HSE06": [3.105, 3.105, 4.968], "DD-r²SCAN": [3.094, 3.094, 4.951], "r²SCAN": [3.107, 3.107, 4.979]}, "volume_per_atom_Å3": {"HSE06": 10.37, "DD-r²SCAN": 10.26, "r²SCAN": 10.41}, "bulk_modulus_GPa": {"HSE06": 212, "DD-r²SCAN": 220, "r²SCAN": 210}, "elastic_constants_in_HSE06_GPa": {"C11": 406, "C12": 140, "C13": 110, "C33": 381, "C44": 123, "C66": 133}, "band_gap_eV": {"HSE06": 5.62, "DD-r²SCAN": 6.79, "r²SCAN": 4.91}, "gap_under_pressure_meV_per_GPa": {"HSE06": 43.7, "DD-r²SCAN": 43.8, "r²SCAN": 42.1, "G₀W₀": 47.5}, "dipole_to_add_per_unit_charge_for_the_conduction_band_in_HSE06_eV": [12.2, 12.2, 4.4, 0.0, 0.0, 0.0]}, "states": [{"charge": 2, "net_spin_μB": 2, "structure_in_HSE06": {"point_group_within_0.04_Å": "m", "in_words": "One Sb has 4 Al at 2.43 to 2.56 Å, and lies 0.23 Å from a site of N, which in the perfect crystal has 4 neighbours at a mean 1.89 Å. One Al lies between the sites, with 3 N at 1.86 to 1.87 Å, 1 N at 2.04 Å, 1 Sb at 2.56 Å and 3 Al at 2.58 Å. A site of Al, which in the perfect crystal has 4 neighbours at a mean 1.89 Å, is empty, with 1 Sb at 1.67 Å and 3 N at 1.97 to 2.02 Å from its middle. The host's other largest moves are Al by 0.51 Å, Al by 0.51 Å and Al by 0.47 Å. The largest moments, in μB, are 0.84 on Sb, 0.11 on N and 0.11 on N.", "nearest_atoms_Å": ["Al 0.00 -0.02 -1.15", "Sb 0.00 0.01 1.41", "N 0.00 -1.87 -0.98", "N 1.60 0.93 -0.94", "N -1.60 0.94 -0.94", "N 0.00 0.00 -3.19", "Al 0.01 -2.23 2.36", "Al 1.93 1.19 2.42", "Al -1.93 1.19 2.41", "Al 0.00 -1.93 -2.87", "Al 1.67 0.97 -2.85", "Al -1.67 0.97 -2.85"]}, "Bader_charges_and_volumes_in_HSE06": "Sb -1.02 e and 27.8 Å³; Al +2.46 e and 3.5 Å³; the perfect host's Al +2.48 e and 3.7 Å³; the perfect host's N -2.48 e and 17.0 Å³", "elastic_dipole_eV": {"HSE06": [20.3, 27.6, 34.8, 1.0, 0.0, 0.0], "DD-r²SCAN": [21.2, 28.8, 35.8, 1.0, 0.0, 0.0], "r²SCAN": [21.1, 28.4, 35.3, 1.0, 0.0, 0.0]}, "relaxation_volume_Å3": {"HSE06": 21.2, "DD-r²SCAN": 21.1, "r²SCAN": 21.9}, "relaxation_volume_with_the_Fermi_level_at_the_conduction_band_Å3": {"HSE06": 35.2, "DD-r²SCAN": 35.2, "r²SCAN": 35.4}, "slopes_of_the_formation_energy": {"meV_per_%_of_biaxial_strain": {"(0 0 1)": {"HSE06": -278, "DD-r²SCAN": -298, "r²SCAN": -300}}, "meV_per_%_of_strain_under_uniaxial_stress": {"[1 0 0]": {"HSE06": -52, "DD-r²SCAN": -57, "r²SCAN": -60}, "[1 1 0], [0 1 0]": {"HSE06": -122, "DD-r²SCAN": -131, "r²SCAN": -130}}}}, {"charge": 1, "net_spin_μB": 1, "structure_in_HSE06": {"point_group_within_0.04_Å": "3m", "in_words": "One Sb has 3 Al at 2.39 Å and 1 Al at 2.56 Å, and lies 0.16 Å from a site of N, which in the perfect crystal has 4 neighbours at a mean 1.89 Å. The host's other largest moves are Al by 0.82 Å, Al by 0.45 Å, Al by 0.45 Å and Al by 0.45 Å. The largest moments, in μB, are 0.42 on Sb.", "nearest_atoms_Å": ["Sb 0.00 0.00 0.00", "Al 0.00 -2.22 0.88", "Al 1.93 1.11 0.88", "Al -1.93 1.11 0.88", "Al 0.00 0.00 -2.56"]}, "Bader_charges_and_volumes_in_HSE06": "Sb -1.57 e and 29.2 Å³", "elastic_dipole_eV": {"HSE06": [30.4, 30.4, 28.0, 0.0, 0.0, 0.0], "DD-r²SCAN": [31.7, 31.7, 28.9, 0.0, 0.0, 0.0], "r²SCAN": [31.0, 31.0, 28.2, 0.0, 0.0, 0.0]}, "relaxation_volume_Å3": {"HSE06": 22.3, "DD-r²SCAN": 22.3, "r²SCAN": 22.9}, "relaxation_volume_with_the_Fermi_level_at_the_conduction_band_Å3": {"HSE06": 29.3, "DD-r²SCAN": 29.3, "r²SCAN": 29.6}, "slopes_of_the_formation_energy": {"meV_per_%_of_biaxial_strain": {"(0 0 1)": {"HSE06": -446, "DD-r²SCAN": -471, "r²SCAN": -465}}, "meV_per_%_of_strain_under_uniaxial_stress": {"[1 0 0], [1 1 0], [0 1 0]": {"HSE06": -158, "DD-r²SCAN": -168, "r²SCAN": -166}}}}, {"charge": 0, "net_spin_μB": 0, "structure_in_HSE06": {"point_group_within_0.1_Å": "3m", "in_words": "One Sb has 4 Al at 2.36 to 2.41 Å, and lies on a site of N, which in the perfect crystal has 4 neighbours at a mean 1.89 Å. The host's other largest moves are Al by 0.63 Å, Al by 0.43 Å, Al by 0.43 Å and Al by 0.43 Å.", "nearest_atoms_Å": ["Sb 0.00 0.00 0.00", "Al 0.00 -2.19 0.87", "Al 1.90 1.10 0.87", "Al -1.90 1.10 0.87", "Al 0.00 0.00 -2.41"]}, "Bader_charges_and_volumes_in_HSE06": "Sb -2.14 e and 30.6 Å³", "elastic_dipole_eV": {"HSE06": [32.8, 32.8, 29.8, 0.0, 0.0, 0.0], "DD-r²SCAN": [34.3, 34.3, 30.8, 0.0, 0.0, 0.0], "r²SCAN": [33.3, 33.3, 29.8, 0.0, 0.0, 0.0]}, "relaxation_volume_Å3": {"HSE06": 24.0, "DD-r²SCAN": 24.0, "r²SCAN": 24.4}, "slopes_of_the_formation_energy": {"meV_per_%_of_biaxial_strain": {"(0 0 1)": {"HSE06": -485, "DD-r²SCAN": -512, "r²SCAN": -501}}, "meV_per_%_of_strain_under_uniaxial_stress": {"[1 0 0], [1 1 0], [0 1 0]": {"HSE06": -172, "DD-r²SCAN": -182, "r²SCAN": -179}}}}], "levels": [{"transition": "(+2/+1)", "above_the_valence_band_eV": {"HSE06": 1.38, "DD-r²SCAN": 1.86, "r²SCAN": 0.93}, "growth_of_its_distance_from_the_valence_band_meV_per_GPa": {"HSE06": 7, "DD-r²SCAN": 7, "r²SCAN": 6}, "growth_of_its_distance_from_the_conduction_band_meV_per_GPa": {"HSE06": 37, "DD-r²SCAN": 37, "r²SCAN": 36}}, {"transition": "(+1/0)", "above_the_valence_band_eV": {"HSE06": 2.0, "DD-r²SCAN": 2.52, "r²SCAN": 1.53}, "growth_of_its_distance_from_the_valence_band_meV_per_GPa": {"HSE06": 10, "DD-r²SCAN": 11, "r²SCAN": 10}, "growth_of_its_distance_from_the_conduction_band_meV_per_GPa": {"HSE06": 33, "DD-r²SCAN": 33, "r²SCAN": 32}}], "agreement_of_the_methods": "Each of the defect's volumes and slopes has 3 methods. Of the 16 that aren't close to zero, they agree on every sign, and their range is a median 5% of the largest size. They agree on the order of the charges' volumes.", "series_in_HSE06": {"hydrostatic_pressure": {"volume_change_%": [-1.5, 0.0, 1.5], "pressure_GPa": [3.27, 0.0, -3.08], "band_gap_eV": [5.761, 5.623, 5.485], "charge_+2": {"change_in_formation_energy_meV": [424, 0, -413], "the_same_at_the_conduction_band_meV": [701, 0, -688], "mean_distance_from_Sb_to_its_4_nearest_Al_Å": [2.476, 2.487, 2.498]}, "charge_+1": {"change_in_formation_energy_meV": [448, 0, -437], "the_same_at_the_conduction_band_meV": [586, 0, -574], "mean_distance_from_Sb_to_its_4_nearest_Al_Å": [2.422, 2.432, 2.442]}, "charge_0": {"change_in_formation_energy_meV": [481, 0, -471], "mean_distance_from_Sb_to_its_4_nearest_Al_Å": [2.363, 2.37, 2.378]}, "(+2/+1)_above_the_valence_band_eV": [1.402, 1.378, 1.354], "(+1/0)_above_the_valence_band_eV": [2.028, 1.996, 1.962]}, "biaxial_strain_on_(0 0 1)": {"strain_%": [-2.0, -1.0, 0.0, 1.0, 2.0], "stress_GPa": [-10.51, -5.05, 0.0, 4.65, 8.92], "volume_change_per_unit_strain": 1.42, "band_gap_eV": [6.014, 5.84, 5.623, 5.405, 5.189], "rise_of_the_valence_top_beyond_its_mean_slope_meV": [28, -2, 0, -4, -15], "charge_+2": {"change_in_formation_energy_meV": [451, 269, 0, -283, -577], "the_same_at_the_conduction_band_meV": [1233, 704, 0, -718, -1445], "mean_distance_from_Sb_to_its_4_nearest_Al_Å": [2.469, 2.477, 2.487, 2.495, 2.505]}, "charge_+1": {"change_in_formation_energy_meV": [942, 449, 0, -443, -879], "the_same_at_the_conduction_band_meV": [1333, 666, 0, -660, -1312], "mean_distance_from_Sb_to_its_4_nearest_Al_Å": [2.415, 2.423, 2.432, 2.441, 2.45]}, "charge_0": {"change_in_formation_energy_meV": [969, 485, 0, -484, -967], "mean_distance_from_Sb_to_its_4_nearest_Al_Å": [2.351, 2.36, 2.37, 2.381, 2.393]}, "(+2/+1)_above_the_valence_band_eV": [1.869, 1.557, 1.378, 1.218, 1.076], "(+1/0)_above_the_valence_band_eV": [2.023, 2.031, 1.996, 1.954, 1.907]}, "uniaxial_stress_along_[1 0 0]_unless_another_is_named": {"strain_%": [-1.0, 0.0, 1.0], "stress_GPa": [-3.53, 0.0, 3.35], "volume_change_per_unit_strain": 0.51, "band_gap_eV": [5.698, 5.623, 5.544], "charge_+2": {"direction": ["[1 0 0]", null, "[1 1 0]"], "change_in_formation_energy_meV": [45, 0, -141], "the_same_at_the_conduction_band_meV": [196, 0, -298], "mean_distance_from_Sb_to_its_4_nearest_Al_Å": [2.483, 2.487, 2.491]}, "charge_+1": {"change_in_formation_energy_meV": [157, 0, -160], "the_same_at_the_conduction_band_meV": [232, 0, -238], "mean_distance_from_Sb_to_its_4_nearest_Al_Å": [2.429, 2.432, 2.435]}, "charge_0": {"change_in_formation_energy_meV": [169, 0, -175], "mean_distance_from_Sb_to_its_4_nearest_Al_Å": [2.367, 2.37, 2.374]}, "(+2/+1)_above_the_valence_band_eV": [1.489, 1.378, 1.359], "(+1/0)_above_the_valence_band_eV": [2.008, 1.996, 1.98]}}, "run_times": ["HSE06 relaxation and search for lower states of the perfect supercell, in the DFT code (300 atoms): 30 s on one H100.", "HSE06 relaxation and search for lower states, in the DFT code, 4 runs (300 atoms): 28 to 47 s each on one H200.", "HSE06 relaxations and searches for lower states under strain of the perfect supercell, in the DFT code, 4 runs (300 atoms): 50 to 97 s each on one H200.", "HSE06 relaxations and searches for lower states under strain, in the DFT code, 3 runs (300 atoms): 172 to 255 s each on one H200.", "DD-r²SCAN relaxation and search for lower states of the perfect supercell, in the DFT code (300 atoms): 43 s on one H200.", "DD-r²SCAN relaxation and search for lower states, in the DFT code, 3 runs (300 atoms): 38 to 49 s each on one H200.", "r²SCAN relaxation and search for lower states of the perfect supercell, in the DFT code (300 atoms): 66 s on 16 vCPUs (AMD EPYC).", "r²SCAN relaxation and search for lower states, in the DFT code, 3 runs (300 atoms): 79 to 304 s each on 16 vCPUs (AMD EPYC, Intel Xeon)."]}